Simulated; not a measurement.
{"formula": "LiScP2S6", "space_group": "P-31c", "property": "effective masses", "method": {"name": "r²SCAN+rVV10 without spin–orbit coupling or phonons, as the bare bands' conductivity masses, averaged over each edge's carriers at 300 K", "program": "The DFT code and BoltzTraP2 26.3.1", "known_error": "In our tests against HSE06 with spin–orbit coupling, r²SCAN's mean masses were 8% off for the electrons of 12 semiconductors and 13% off for the holes of nine, which were mostly too light."}, "notes": ["A carrier's mass is the harmonic mean over directions.", "The distance to the next band is the least at one k-point, among the states within 0.1 eV of the edge.", "Coordinates of k are in the reciprocal axes of the conventional cell.", "The remaining notes are on the crystal's structure and ground state.", "The gap in r²SCAN+rVV10 is typically 20 to 30% too narrow, by our tests."], "structure": {"cell": {"a": 6.107, "c": 12.87}, "sites": [["Li", "2c", "1/3", "2/3", 0.25], ["Sc", "2a", 0, 0, 0.25], ["P", "4f", "1/3", "2/3", 0.6651], ["S", "12i", 0.0183, 0.3403, 0.6236]], "relaxed_in": "r²SCAN+rVV10", "starting_structure": "a guess, made by putting other elements into another crystal's structure, and relaxing or resizing it with learned potentials"}, "values": {"electron_mass_mₑ": 1.3, "electron_masses_by_direction_mₑ": {"in the ab plane": 0.92, "along c": 22}, "electron_density_of_states_mass_mₑ": 4.8, "effective_density_of_conduction_states_at_300_K_per_cm3": 2.6e+20, "conduction_bottom_at": "near k = (0.35, 0.3, 0.09)", "distance_to_the_next_conduction_band_eV": 0.0, "hole_mass_mₑ": 2.1, "hole_masses_by_direction_mₑ": {"in the ab plane": 2.7, "along c": 1.4}, "hole_density_of_states_mass_mₑ": 3.8, "effective_density_of_valence_states_at_300_K_per_cm3": 1.8e+20, "valence_top_at": "M", "distance_to_the_next_valence_band_eV": 0.1}, "ground_state": {"method": "r²SCAN+rVV10", "program": "dft", "energy_above_hull_meV_per_atom": 0, "magnetic_order": "none"}, "run_times": {"this_property": ["r²SCAN+rVV10 single point with band energies, 5 runs (20 atoms, 32 k-points): from 8 s (bands at 28 k-points) to 24 s (bands at 320 k-points) on 16 vCPUs, summing to 77 s.", "r²SCAN+rVV10 single point with band energies (20 atoms, 32 k-points, bands at 1 k-point): 9 s on 4 vCPUs (AMD EPYC).", "BoltzTraP2, band interpolation and Boltzmann transport (20 atoms, 8 bands, 274 irreducible k-points): 7 s on 4 vCPUs (Intel Xeon).", "Together these used 22 vCPU-minutes."]}}